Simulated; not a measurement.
{"property": "segregation of a dopant, solute or vacancy to a planar fault", "host": "RuAl", "host_structure": "B2", "fault": "top of the slip by [0 0 1] on (1 1 0)", "guest": "Zr on a site of Al", "series": ["Guests on sites of Al at the top of the slip by [0 0 1] on (1 1 0) in B2 RuAl"], "definition": "A segregation energy is that of the cell with the guest at a site, less that with it at the reference, 9.5 Å from the fault's middle. A negative one means that the fault binds the guest. The crystal has slipped by 0.50 of the vector, where its energy is highest, so a negative one lowers the barrier to slip.", "method": "r²SCAN, with plane waves and PAW, in a fixed periodic cell of 120 sites, in which the faults lie 21 Å apart and the guest 8.4 Å from its images. The learned potential PET-MAD, which knows no charge, relaxed 15 starts, with the guest or its neighbours pushed off each site. r²SCAN relaxed every atom, from each ideal site, keeping each start's symmetry, with each atomic plane's centre held sideways. The plane waves faded out smoothly about a cutoff of 450 eV, with Gaussian smearing of 0.2 eV, and energies are taken to zero width. It was relaxed on 3×3×1 k-points, and its energy is on 9×8×3. The DFT code's search for lower electronic states ran on each final structure, on the coarser mesh, and included magnetic ones. PBEsol and RPBE repeated the main sites as single points on r²SCAN's structures, at 360 and 360 eV. The structures were scaled by 0.998 for PBEsol and 1.013 for RPBE, which brings the pure host to that functional's own volume. There is no spin–orbit coupling, and no vibration or temperature. Neighbours are listed out to 3.15 Å, or to 1.22 times the nearest one's distance if that is more.", "known_errors": "These segregation energies haven't been checked against measurements. Wider or longer cells, or denser k-meshes, moved the energies of ten substitutional solutes in nonmagnetic elemental metals by 0.005 eV (5%) on average, and at most by 0.02. Larger cells weren't tried in compounds. A search with three times the starts and no symmetry changed one of 13 cases drawn at random, none of them an interstitial, by over 0.01 eV. That was Ni in TiN, by 0.06, which can leave its site in several directions. A metal's expansion is an estimate, corrected by the finer mesh's stress and a guessed stiffness, and can differ by 0.05 Å from its relaxed structure's.", "doubts": ["Some of these results are doubtful; see the notes after them."], "segregation_energy_on_the_site_nearest_the_fault's_middle_eV": {"r2SCAN": 0.271, "PBEsol": 0.165, "RPBE": 0.19}, "agreement": "The methods agree on the sign. They span 0.106, or 51% of their mean size.", "lowest_site_near_the_fault": {"height_ang": -5.3, "segregation_energy_eV": {"r2SCAN": -0.021, "PBEsol": -0.008, "RPBE": -0.004}}, "sites": [{"height_ang": -1.22, "segregation_energy_eV": {"r2SCAN": 0.271, "PBEsol": 0.165, "RPBE": 0.19}, "r2SCAN": {"without_the_guest": {"neighbours_ang": "1 Ru at 2.441, 2 Ru at 2.470, 4 Ru at 2.602, 2 Al at 2.848, 2 Al at 2.983", "bader_charge_e": 1.98, "moment_muB": -0.01}, "neighbours_ang": "1 Ru at 2.517, 1 Ru at 2.699, 3 Ru at 2.711, 2 Ru at 2.719, 1 Al at 3.032, 1 Al at 3.039, 2 Al at 3.050", "move_off_the_site_ang": 0.3, "bader_charge_e": 1.6, "moment_muB": -0.02, "segregation_on_the_coarser_mesh_eV": 0.264}}, {"height_ang": -3.13, "segregation_energy_eV": {"r2SCAN": 0.002, "PBEsol": -0.006, "RPBE": -0.009}, "r2SCAN": {"without_the_guest": {"neighbours_ang": "4 Ru at 2.584, 2 Ru at 2.595, 2 Ru at 2.675, 2 Al at 2.848, 2 Al at 2.983, 2 Al at 3.021", "bader_charge_e": 2.11, "moment_muB": -0.0}, "neighbours_ang": "4 Ru at 2.650, 2 Ru at 2.654, 2 Ru at 2.774, 2 Al at 2.916, 2 Al at 3.002, 2 Al at 3.017", "move_off_the_site_ang": 0.04, "bader_charge_e": 1.6, "moment_muB": -0.01, "segregation_on_the_coarser_mesh_eV": -0.032}}, {"height_ang": -5.3, "segregation_energy_eV": {"r2SCAN": -0.021, "PBEsol": -0.008, "RPBE": -0.004}, "r2SCAN": {"without_the_guest": {"neighbours_ang": "4 Ru at 2.580, 4 Ru at 2.584, 2 Al at 2.957, 2 Al at 2.983, 2 Al at 3.021", "bader_charge_e": 2.12, "moment_muB": 0.0}, "neighbours_ang": "4 Ru at 2.657, 2 Ru at 2.662, 2 Ru at 2.667, 2 Al at 2.980, 2 Al at 2.995, 2 Al at 3.040", "move_off_the_site_ang": 0.01, "bader_charge_e": 1.6, "moment_muB": -0.0, "segregation_on_the_coarser_mesh_eV": -0.064}}, {"height_ang": -7.37, "segregation_energy_eV": {"r2SCAN": -0.048}, "r2SCAN": {"without_the_guest": {"neighbours_ang": "6 Ru at 2.585, 2 Ru at 2.592, 2 Al at 2.957, 2 Al at 2.983, 2 Al at 3.002", "bader_charge_e": 2.11, "moment_muB": 0.0}, "neighbours_ang": "4 Ru at 2.660, 3 Ru at 2.673, 1 Ru at 2.676, 2 Al at 2.988, 2 Al at 2.995, 2 Al at 3.013", "move_off_the_site_ang": 0.01, "bader_charge_e": 1.59, "moment_muB": 0.0, "segregation_on_the_coarser_mesh_eV": -0.061}}, {"height_ang": -9.51, "role": "the reference", "stands_at_eV": 0.0, "r2SCAN": {"without_the_guest": {"neighbours_ang": "8 Ru at 2.582, 2 Al at 2.969, 2 Al at 2.983, 2 Al at 3.002", "bader_charge_e": 2.12, "moment_muB": -0.0}, "neighbours_ang": "6 Ru at 2.660, 2 Ru at 2.673, 4 Al at 2.995, 2 Al at 3.015", "move_off_the_site_ang": 0.01, "bader_charge_e": 1.59, "moment_muB": 0.0}}], "clean_fault_r2SCAN": {"energy_mJ_per_m2": 1130, "expansion_along_the_normal_ang": 0.31, "volume_for_each_site_ang3": 13.47}, "perfect_crystal_r2SCAN": {"space_group": "Pm-3m (221)", "unstrained_cell_to_which_the_indices_refer": {"a_ang": 2.983, "b_ang": 2.983, "c_ang": 2.983, "alpha": 90.0, "beta": 90.0, "gamma": 90.0}, "bulk_modulus_at_fixed_shape_and_sites_GPa": 220}, "structures_r2SCAN": {"about": "The atoms are those nearest the guest, in Å from it, with z along the fault's normal.", "cell_ang": [[0.0, 8.438, 0.0], [-8.95, 0.0, 0.0], [-1.492, 0.0, 21.407]], "at_a_height_of_-1.22_ang": ["Zr 0.000 0.000 0.000", "Ru -0.008 0.000 2.517", "Ru 1.486 0.000 -2.254", "Ru -1.496 0.000 -2.259", "Ru 1.588 2.198 -0.029", "Ru 1.588 -2.198 -0.029", "Ru -1.602 2.196 -0.031", "Ru -1.602 -2.196 -0.031", "Al 3.016 0.000 -0.314", "Al -3.022 0.000 -0.316", "Al -0.005 2.115 -2.197", "Al -0.005 -2.115 -2.197", "Al 1.495 2.122 2.435", "Al 1.495 -2.122 2.435", "Al -1.505 2.123 2.433", "Al -1.505 -2.123 2.433", "Ru 2.936 0.000 2.122", "Ru -2.947 0.000 2.120", "Al -0.008 4.219 -0.327", "Al 2.989 2.110 -2.259", "Al 2.989 -2.110 -2.259", "Al -2.998 2.109 -2.262", "Al -2.998 -2.109 -2.262", "Al -0.003 0.000 -4.374", "Ru -0.002 4.219 2.126", "Al 1.556 0.000 4.461", "Al -1.565 0.000 4.463"], "at_the_reference": ["Zr 0.000 0.000 0.000", "Ru -1.542 2.167 0.011", "Ru -1.542 -2.167 0.011", "Ru 1.542 2.167 0.010", "Ru 1.542 -2.167 0.010", "Ru 1.544 0.000 2.167", "Ru -1.546 0.000 2.168", "Ru -1.538 0.000 -2.185", "Ru 1.539 0.000 -2.187", "Al 0.001 2.124 -2.111", "Al 0.001 -2.124 -2.111", "Al 2.995 0.000 -0.014", "Al -2.996 0.000 -0.014", "Al -0.001 2.117 2.146", "Al -0.001 -2.117 2.146", "Al -0.001 4.219 -0.013", "Al 0.000 0.000 4.226", "Al 2.999 2.120 -2.114", "Al 2.999 -2.120 -2.114", "Al -2.999 2.119 -2.114", "Al -2.999 -2.119 -2.114", "Al 2.999 2.123 2.152", "Al 2.999 -2.123 2.152", "Al -3.000 2.123 2.152", "Al -3.000 -2.123 2.152", "Al -0.001 0.000 -4.263"]}, "notes_on_the_results": {"doubts": ["The two farthest sites differ by 0.048 eV, or 18% of the largest energy near the fault, so the reference is that uncertain.", "r²SCAN gave the host's atoms moments of up to 0.39 μB, though it isn't a magnet, and magnetised the fault even without a guest. It tends to overstate metals' magnetism.", "This is the straight path's top. Without a guest, a path that relaxes sideways is 9% lower in r²SCAN."]}, "run_times": ["r²SCAN relaxation of the perfect crystal, in the DFT code (2 atoms): 15 s on 8 vCPUs (AMD EPYC).", "r²SCAN single points of the perfect crystal, in the DFT code (20 atoms): 61 s on 8 vCPUs (AMD EPYC).", "r²SCAN relaxations and single points along a slip, in the DFT code (20 atoms): 681 s on 16 vCPUs (AMD EPYC).", "a search of a guest's sites and forms on the learned potential PET-MAD (120 atoms): 44 s on 16 vCPUs (AMD EPYC).", "r²SCAN runs of the wide cell without a guest, in the DFT code, 2 runs (120 atoms): 258 to 501 s each on 16 vCPUs (AMD EPYC 9755, Intel Xeon).", "r²SCAN relaxation and single point of a guest at one site, in the DFT code, 5 runs (120 atoms): 1,986 to 4,140 s each on 32 vCPUs (AMD EPYC, AMD EPYC 9755, Intel Xeon).", "PBEsol search for the perfect crystal's volume, in the DFT code (2 atoms): 6 s on 8 vCPUs (AMD EPYC).", "PBEsol single points on r²SCAN's structures, in the DFT code (120 atoms): 30 s on one H100.", "PBEsol single points on r²SCAN's structures, in the DFT code, 3 runs (120 atoms): 429 to 767 s each on 32 vCPUs (AMD EPYC 9755).", "RPBE search for the perfect crystal's volume, in the DFT code (2 atoms): 9 s on 8 vCPUs (AMD EPYC).", "RPBE single points on r²SCAN's structures, in the DFT code, 4 runs (120 atoms): 430 to 582 s each on 32 vCPUs (AMD EPYC 9755)."]}